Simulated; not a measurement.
{"material": "Pnma SnSe(100) on P4₂/mnm SnO₂(100)", "family": "junctions of semiconductors and insulators", "design": {"substrate": "SnO2", "film": "SnSe", "fit": 1}, "method": "One abrupt interface between two stoichiometric slabs in vacuum, at 0 K, with the film strained to the substrate. Indices are on the axes of each space group's standard setting. Each crystal was relaxed beforehand in r²SCAN+rVV10 in VASP. The learned potential PET-MAD ranked its faces and endings, and with D3 chose the arrangement, and but for magnetic metals and some other magnets set the film's thinning and inner displacements and each slab's far face, which DFT holds as they are. r²SCAN+rVV10 in our DFT code (PAW, 480 eV, dipole correction) relaxed up to 6 Å on each side of the interface, and the same atoms of each slab alone, for up to three pairs of endings. The values are those of the pair with the highest work of separation less the cost of its two cuts, which is the potential's less what the bare slabs gain in DFT. Band edges are those of the unstrained bulk crystals in HSE06, plus any spin–orbit shift from r²SCAN in VASP, lined up by the atoms' potentials in each slab's middle, and followed to the interface along any field there.", "check_against_measurements": {"summary": "The valence offsets were compared with published measurements on 103 pairs, whatever face was measured, and the conduction offsets on 40, many of them derived from measured gaps. They were 0.91 and 0.93 eV off (root mean square). Half of the valence offsets were within 0.38 eV, but 19 missed by over 1 eV, and the worst by 3.9 eV. Sorted afterwards, those with a face that is said to be made neutral by a partly filled plane, or with a warning of a field, did no better than predicting no change, and those with a gap of over 6 eV were about 1.2 eV off. The work and the dipole are unchecked. About a fifth of the library was added after this comparison: most of its magnets, ordered alloys and semimetals, every crystal of over 24 atoms, and those with Pr, Nd or a noble gas.", "properties": {"valence offset": {"bar": "missed, with a mean error in a change of 0.92 eV, against a bar of 0.35 and 1.76 for predicting no change", "least_change_taken_as_resolved": "0.95 eV"}, "conduction offset": {"bar": "missed, with a mean error in a change of 0.70 eV, against a bar of 0.35 and 1.42 for predicting no change", "least_change_taken_as_resolved": "0.95 eV"}}}, "warnings": ["Nothing tests how far the two crystals would react in time, or whether this interface could be grown. Other faces, endings or oxygen contents can give very different values."], "caution": "Some of these results are doubtful; see the notes after them.", "substrate": {"formula": "SnO2", "space_group": "P4_2/mnm", "lattice_lengths_A": [4.752, 4.752, 3.205], "face": "(100)", "cells_in_the_ending": 1, "outer_planes_before_relaxing": "O, Sn at 0.9 Å, O at 1.8 Å, O at 2.4 Å", "on_the_relaxed_bare_face": "each element's outermost atom lies at a depth of 0.0 Å for O and 1.0 Å for Sn", "hse06_gap_eV": 2.85, "r2scan_rvv10_gap_without_spin_orbit_coupling_eV": 1.75, "spin_orbit_coupling_included": true, "bare_ionisation_energy_eV": 9.28, "bare_electron_affinity_eV": 6.43}, "film": {"formula": "SnSe", "space_group": "Pnma", "lattice_lengths_A": [11.486, 4.112, 4.608], "face": "(100)", "cells_in_the_ending": 1, "outer_planes_before_relaxing": "Sn, Se at 0.3 Å, Se at 2.7 Å", "on_the_relaxed_bare_face": "each element's outermost atom lies at a depth of 0.0 Å for Sn and 0.3 Å for Se", "note": "The lattice lengths are the unstrained crystal's, and the bare levels the strained film's.", "hse06_gap_eV": 0.98, "r2scan_rvv10_gap_without_spin_orbit_coupling_eV": 0.84, "spin_orbit_coupling_included": true, "bare_ionisation_energy_eV": 4.81, "bare_electron_affinity_eV": 3.83}, "fit": "3 cells of SnSe(100) on 4 of SnO₂(100), with [001] along [010], in 60.9 Å² and 144 atoms; the film is strained by +3.9% and +3.1% in the plane and −1.8% along its normal", "values": {"valence_offset_eV": 2.65, "conduction_offset_eV": 0.78, "work_of_separation_J_per_m2": 0.55, "shortest_distance_across_A": 2.16, "interface_dipole_eV": -1.81, "alignment": "staggered (type II), with the lower conduction edge in SnO₂ and the higher valence edge in SnSe"}, "standard_errors": {"valence_offset_eV": 0.2, "conduction_offset_eV": 0.2, "interface_dipole_eV": 0.2}, "definitions": {"valence_offset_eV": "The film's valence edge less the substrate's.", "conduction_offset_eV": "The film's conduction edge less the substrate's.", "work_of_separation_J_per_m2": "The energy to part the interface into two relaxed slabs, with the film still strained.", "shortest_distance_across_A": "The shortest distance between an atom of the substrate and one of the film.", "interface_dipole_eV": "How far joining raises the film's levels against the substrate's, from where a common vacuum level puts them.", "standard_errors": "Rough allowances for tied endings, a field in a slab, charge in r²SCAN's bands or a semimetal's gap on the k-mesh. They aren't statistical, and leave out the method's own error."}, "search": ["the learned potential PET-MAD, with D3's dispersion, relaxed 32 placings, and has a work of separation of 0.62 J/m² for this one", "SnO₂ ends, before relaxing and in one cell of its face, in O, Sn at 0.9 Å, O at 1.8 Å, O at 2.4 Å", "SnSe ends, before relaxing and in one cell of its face, in Sn, Se at 0.3 Å, Se at 2.7 Å"], "other_endings": [], "bonding": "shortest distance across 2.16 Å (Sn–O, the film's atom first); contacts within 1.17 times their covalent radii and 0.7 Å of both atoms' shortest: Sn–O 6.6 per nm² at 2.16–2.18 Å, Se–Sn 4.9 per nm² at 2.71–2.80 Å", "structure": {"cell_A": [[0.0, 4.752, 0.0], [-12.819, 0.0, 0.0], [0.0, 0.0, 53.76]], "symbols": "O Sn O O Sn O O Sn O O Sn O O Sn O O Sn O O Sn O O Sn O O Sn O O Sn O O Sn O O Sn O O Sn O O Sn O O Sn O O Sn O O Sn O O Sn O O Sn O O Sn O O Sn O O Sn O O Sn O O Sn O O Sn O O Sn O O Sn O O Sn O O Sn O O Sn O O Sn O O Sn O Sn Se Se Sn Sn Se Se Sn Sn Se Se Sn Sn Se Se Sn Sn Se Se Sn Sn Se Se Sn Sn Se Se Sn Sn Se Se Sn Sn Se Se Sn Sn Se Se Sn Sn Se Se Sn Sn Se Se Sn", "substrate_atoms": 96, "positions_from_the_learned_potential_A": [[-9.62, 1.73, 6.7], [-8.01, 2.32, 7.74], [-9.61, 3.43, 8.6], [-8.01, 0.97, 9.26], [-9.62, 0.01, 10.14], [-8.01, 3.82, 11.05], [-9.61, 1.45, 11.6], [-8.01, 2.38, 12.51], [-9.61, 3.3, 13.44], [-8.01, 0.92, 13.96], [-9.61, 0.0, 14.89], [-8.01, 3.83, 15.81], [-9.61, 1.45, 16.34], [-8.01, 2.38, 17.26], [-9.61, 3.3, 18.19], [-8.01, 0.92, 18.72], [-9.61, 0.0, 19.64], [-8.01, 3.83, 20.59], [-9.6, 1.43, 21.14], [-8.02, 2.37, 22.04], [-9.62, 3.34, 22.93], [-8.02, 1.01, 23.68], [-9.66, 4.67, 24.46], [-8.05, 3.67, 25.26], [-6.41, 1.73, 6.7], [-4.81, 2.32, 7.74], [-6.41, 3.43, 8.6], [-4.81, 0.97, 9.26], [-6.41, 0.01, 10.14], [-4.81, 3.82, 11.05], [-6.41, 1.45, 11.6], [-4.81, 2.38, 12.51], [-6.41, 3.3, 13.44], [-4.81, 0.92, 13.96], [-6.41, 0.0, 14.89], [-4.81, 3.83, 15.81], [-6.41, 1.45, 16.34], [-4.81, 2.38, 17.26], [-6.41, 3.3, 18.19], [-4.81, 0.92, 18.72], [-6.41, 0.0, 19.64], [-4.81, 3.83, 20.59], [-6.41, 1.39, 21.2], [-4.8, 2.37, 22.04], [-6.41, 3.31, 22.94], [-4.79, 1.01, 23.68], [-6.41, 4.69, 24.41], [-4.76, 3.67, 25.26], [-3.21, 1.73, 6.7], [-1.6, 2.32, 7.74], [-3.2, 3.43, 8.6], [-1.6, 0.97, 9.26], [-3.21, 0.01, 10.14], [-1.6, 3.82, 11.05], [-3.2, 1.45, 11.6], [-1.6, 2.38, 12.51], [-3.2, 3.3, 13.44], [-1.6, 0.92, 13.96], [-3.2, 0.0, 14.89], [-1.6, 3.83, 15.81], [-3.2, 1.45, 16.34], [-1.6, 2.38, 17.26], [-3.2, 3.3, 18.19], [-1.6, 0.92, 18.72], [-3.2, 0.0, 19.64], [-1.6, 3.84, 20.56], [-3.22, 1.43, 21.14], [-1.62, 2.41, 21.97], [-3.2, 3.34, 22.93], [-1.69, 1.03, 23.51], [-3.16, 4.68, 24.46], [-1.4, 3.85, 25.29], [-0.0, 1.73, 6.7], [-11.22, 2.32, 7.74], [-12.82, 3.43, 8.6], [-11.22, 0.97, 9.26], [-0.0, 0.01, 10.14], [-11.22, 3.82, 11.05], [-12.82, 1.45, 11.6], [-11.22, 2.38, 12.51], [0.0, 3.3, 13.44], [-11.22, 0.92, 13.96], [0.0, 0.0, 14.89], [-11.22, 3.83, 15.81], [0.0, 1.45, 16.34], [-11.22, 2.38, 17.26], [0.0, 3.3, 18.19], [-11.22, 0.92, 18.72], [0.0, 0.0, 19.64], [-11.22, 3.84, 20.56], [-12.82, 1.4, 21.18], [-11.2, 2.41, 21.97], [-12.82, 3.34, 22.89], [-11.13, 1.03, 23.51], [-12.82, 0.15, 24.22], [-11.41, 3.84, 25.29], [-2.15, 4.14, 47.06], [-0.01, 1.2, 46.79], [-2.15, 3.59, 44.4], [-0.02, 1.78, 44.12], [-2.14, 0.56, 41.28], [-0.0, 3.52, 40.95], [-2.14, 1.14, 38.59], [-12.82, 2.93, 38.26], [-2.13, 4.18, 35.64], [-12.82, 1.22, 35.31], [-2.13, 3.6, 32.95], [-12.82, 1.81, 32.62], [-2.07, 0.56, 29.46], [-0.01, 3.52, 28.67], [-2.79, 1.32, 26.86], [-0.0, 2.44, 26.18], [-6.42, 4.14, 47.06], [-4.28, 1.2, 46.79], [-6.42, 3.59, 44.4], [-4.29, 1.78, 44.12], [-6.41, 0.56, 41.28], [-4.27, 3.52, 40.95], [-6.41, 1.14, 38.59], [-4.27, 2.93, 38.26], [-6.41, 4.18, 35.64], [-4.27, 1.22, 35.31], [-6.41, 3.6, 32.95], [-4.27, 1.81, 32.62], [-6.42, 0.31, 30.46], [-4.14, 3.49, 29.87], [-6.41, 0.74, 27.22], [-4.81, 2.99, 27.25], [-10.69, 4.14, 47.06], [-8.56, 1.2, 46.79], [-10.7, 3.59, 44.4], [-8.56, 1.78, 44.12], [-10.68, 0.56, 41.28], [-8.55, 3.52, 40.95], [-10.68, 1.14, 38.59], [-8.55, 2.93, 38.26], [-10.68, 4.18, 35.64], [-8.54, 1.22, 35.31], [-10.68, 3.6, 32.95], [-8.54, 1.81, 32.62], [-10.76, 0.55, 29.46], [-8.69, 3.49, 29.88], [-10.03, 1.31, 26.86], [-8.02, 3.0, 27.25]], "relaxed_positions_A": [[-9.62, 1.73, 6.7], [-8.01, 2.32, 7.74], [-9.61, 3.43, 8.6], [-8.01, 0.97, 9.26], [-9.62, 0.01, 10.14], [-8.01, 3.82, 11.05], [-9.61, 1.45, 11.6], [-8.01, 2.38, 12.51], [-9.61, 3.3, 13.44], [-8.01, 0.92, 13.96], [-9.61, 0.0, 14.89], [-8.01, 3.83, 15.81], [-9.61, 1.45, 16.34], [-8.01, 2.38, 17.26], [-9.61, 3.3, 18.19], [-8.01, 0.92, 18.72], [-9.61, 0.0, 19.64], [-8.01, 3.81, 20.56], [-9.6, 1.44, 21.1], [-8.01, 2.37, 22.05], [-9.64, 3.35, 22.88], [-8.04, 0.98, 23.6], [-9.66, 4.66, 24.45], [-8.06, 3.63, 25.17], [-6.41, 1.73, 6.7], [-4.81, 2.32, 7.74], [-6.41, 3.43, 8.6], [-4.81, 0.97, 9.26], [-6.41, 0.01, 10.14], [-4.81, 3.82, 11.05], [-6.41, 1.45, 11.6], [-4.81, 2.38, 12.51], [-6.41, 3.3, 13.44], [-4.81, 0.92, 13.96], [-6.41, 0.0, 14.89], [-4.81, 3.83, 15.81], [-6.41, 1.45, 16.34], [-4.81, 2.38, 17.26], [-6.41, 3.3, 18.19], [-4.81, 0.92, 18.72], [-6.41, 0.0, 19.64], [-4.81, 3.81, 20.56], [-6.41, 1.41, 21.15], [-4.8, 2.37, 22.05], [-6.41, 3.34, 22.91], [-4.78, 0.98, 23.6], [-6.41, 4.71, 24.42], [-4.76, 3.63, 25.17], [-3.21, 1.73, 6.7], [-1.6, 2.32, 7.74], [-3.2, 3.43, 8.6], [-1.6, 0.97, 9.26], [-3.21, 0.01, 10.14], [-1.6, 3.82, 11.05], [-3.2, 1.45, 11.6], [-1.6, 2.38, 12.51], [-3.2, 3.3, 13.44], [-1.6, 0.92, 13.96], [-3.2, 0.0, 14.89], [-1.6, 3.83, 15.81], [-3.2, 1.45, 16.34], [-1.6, 2.38, 17.26], [-3.2, 3.3, 18.19], [-1.6, 0.92, 18.72], [-3.2, 0.0, 19.64], [-1.6, 3.82, 20.52], [-3.22, 1.44, 21.1], [-1.61, 2.4, 21.97], [-3.18, 3.35, 22.88], [-1.68, 1.0, 23.48], [-3.16, 4.66, 24.45], [-1.4, 3.75, 25.23], [-0.0, 1.73, 6.7], [-11.22, 2.32, 7.74], [-12.82, 3.43, 8.6], [-11.22, 0.97, 9.26], [-0.0, 0.01, 10.14], [-11.22, 3.82, 11.05], [-12.82, 1.45, 11.6], [-11.22, 2.38, 12.51], [0.0, 3.3, 13.44], [-11.22, 0.92, 13.96], [0.0, 0.0, 14.89], [-11.22, 3.83, 15.81], [0.0, 1.45, 16.34], [-11.22, 2.38, 17.26], [0.0, 3.3, 18.19], [-11.22, 0.92, 18.72], [0.0, 0.0, 19.64], [-11.22, 3.82, 20.52], [-12.82, 1.41, 21.14], [-11.21, 2.4, 21.97], [-12.82, 3.36, 22.83], [-11.14, 1.0, 23.48], [-12.82, 0.12, 24.24], [-11.42, 3.75, 25.23], [-2.15, 4.29, 47.35], [-0.02, 1.35, 47.08], [-2.16, 3.74, 44.69], [-0.02, 1.93, 44.42], [-2.14, 0.7, 41.57], [-0.01, 3.67, 41.24], [-2.14, 1.29, 38.88], [-12.82, 3.08, 38.55], [-2.14, 4.33, 35.93], [-12.82, 1.37, 35.6], [-2.14, 3.75, 33.24], [-12.82, 1.96, 32.91], [-2.12, 0.49, 29.52], [-0.0, 3.5, 28.65], [-2.74, 1.21, 26.88], [-0.0, 2.38, 26.18], [-6.43, 4.29, 47.35], [-4.29, 1.35, 47.08], [-6.43, 3.74, 44.69], [-4.3, 1.93, 44.42], [-6.41, 0.7, 41.57], [-4.28, 3.67, 41.24], [-6.41, 1.29, 38.88], [-4.28, 3.08, 38.55], [-6.41, 4.33, 35.93], [-4.28, 1.37, 35.6], [-6.41, 3.75, 33.24], [-4.28, 1.96, 32.91], [-6.41, 0.35, 30.72], [-4.16, 3.55, 30.24], [-6.41, 1.08, 26.89], [-4.65, 3.14, 27.26], [-10.7, 4.29, 47.35], [-8.56, 1.35, 47.08], [-10.7, 3.74, 44.69], [-8.57, 1.93, 44.42], [-10.69, 0.7, 41.57], [-8.55, 3.67, 41.24], [-10.69, 1.29, 38.88], [-8.55, 3.08, 38.55], [-10.69, 4.33, 35.93], [-8.55, 1.37, 35.6], [-10.68, 3.75, 33.24], [-8.55, 1.96, 32.91], [-10.71, 0.49, 29.52], [-8.67, 3.55, 30.24], [-10.08, 1.21, 26.88], [-8.17, 3.14, 27.26]], "largest_force_eV_per_A": 0.064}, "notes_on_the_results": {"warnings": ["In r²SCAN's narrower gaps the two crystals' bands overlap, so charge that passes between them may make the offsets too small.", "The joined cell has rearranged, moving an atom of Se in SnSe by 1.3 Å, and another search could end elsewhere."]}, "run_times": ["structure search with the learned potential PET-MAD and D3 (144 atoms): 371 s on 16 vCPUs (AMD EPYC).", "r²SCAN+rVV10 potentials and edges of a bulk crystal in our DFT code, 2 runs (6 to 8 atoms): 6 to 18 s each on 16 vCPUs (AMD EPYC, Intel Xeon).", "HSE06 band edges of a bulk crystal in our DFT code, 2 runs (6 to 8 atoms): 5 to 15 s each on 16 vCPUs (AMD EPYC).", "r²SCAN+rVV10 relaxation of a slab in our DFT code, 3 runs (48 to 144 atoms): 108 to 784 s each on 16 vCPUs (AMD EPYC).", "r²SCAN+rVV10 single point of a slab in our DFT code, 3 runs (48 to 144 atoms): 38 to 229 s each on 16 vCPUs (AMD EPYC)."]}